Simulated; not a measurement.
{"formula": "La4Ni2Al5", "space_group": "P2/m", "property": "orbital make-up of the electronic states", "method": {"name": "r²SCAN, with Löwdin's projections of the states", "program": "our DFT code", "known_error": "In our tests on 61 crystals, our DFT code and VASP agreed within 0.05 eV on a centre and 1 point on a share nine times in ten, but another choice of orbitals often changes a share by 10 to 60% of itself, and typically moves a centre by 0.1 eV, or by 0.3 for an early metal's d and 0.7 for a metal's p."}, "notes": ["Our DFT code projects the states on free atoms' orbitals, made orthogonal by Löwdin's method, and our own script averages over energy, so counts and shares are approximate.", "A shell's centre is the mean energy of the middle 80% of its filled states, over all its element's atoms, and its marks are the means around their 10% and 90% points. Its count includes its share of the bonds, so a formally empty shell has one too.", "Energies are from the Fermi level, and states are counted down to −12 eV, or −17 for La 5d and Al 3p. A shell may have gaps between its marks, so its centre is a mean and needn't be a level. Weight in a distant band can pull a mark far out, and the centre too.", "Densities of states are of both spins, and are converged to about 5%, except beside narrow peaks and in dips. Those at the Fermi level are averaged over about 0.1 eV, so beside a steep edge they take in its tail.", "The rest of the states lies in shells that aren't named, such as most elements' outer s, or in no orbital, as between the atoms. Most metals' empty p shells aren't projected on, so their neighbours' counts and shares take in part of that weight.", "The d shell of La is wide enough to take in part of the neighbours' states, so its weight in the filled states and at the Fermi level can be too high.", "The f shell of La is empty in the free atom, so its count is mixed in from other states, and its weight in the filled states and at the Fermi level depends much on the projection."], "caution": "The crystal's structure or ground state is in some doubt; see the notes after the results.", "structure": {"cell": {"a": 7.263, "b": 3.809, "c": 9.458, "beta": 93.17}, "sites": [["La", "2m", 0.2582, 0, 0.5522], ["La", "2m", 0.3394, 0, 0.1316], ["Ni", "2n", 0.4306, 0.5, 0.3573], ["Al", "1b", 0, 0.5, 0], ["Al", "2n", 0.0611, 0.5, 0.2968], ["Al", "2n", 0.2881, 0.5, 0.8339]], "relaxed_in": "r²SCAN", "starting_structure": "a guess, made by putting other elements into a known structure and scaling its cell"}, "values": {"filled_shells": {"La 5d": {"electrons_per_atom": 2.3, "centre_eV": -2.04, "lower_mark_eV": -4.8, "upper_mark_eV": -0.3}, "La 4f": {"electrons_per_atom": 0.2, "centre_eV": -1.26, "lower_mark_eV": -3.1, "upper_mark_eV": -0.2}, "Ni 3d": {"electrons_per_atom": 8.9, "centre_eV": -1.81, "lower_mark_eV": -2.4, "upper_mark_eV": -1.1}, "Al 3p": {"electrons_per_atom": 2.0, "centre_eV": -2.13, "lower_mark_eV": -5.7, "upper_mark_eV": -0.4}}, "states_at_the_fermi_level_per_eV_per_atom": 0.71, "mean_states_per_eV_per_atom_in_ranges_from_the_fermi_level": {"−1.5 to 0 eV": 0.83, "−0.3 to 0 eV": 0.67, "0 to 0.3 eV": 0.76, "0 to 1.5 eV": 0.69}, "shares_at_the_fermi_level_percent": {"La 5d": 42, "Al 3p": 33, "Ni 3d": 9, "La 4f": 5, "the rest": 11}, "states_at_the_fermi_level_per_eV_per_atom_of_its_element": {"La 5d": 0.82, "La 4f": 0.1, "Ni 3d": 0.33, "Al 3p": 0.52}}, "ground_state": {"method": "r²SCAN", "program": "our DFT code", "energy_above_hull_meV_per_atom": 237, "magnetic_order": "none"}, "notes_on_the_results": {"notes": ["Within 1.5 eV of the Fermi level the density of states, per eV and atom and averaged over about 0.1 eV, is highest (1.67) at the lower end of that range. Within 1.5 eV of the Fermi level it is lowest (0.55) at +1.05 eV.", "The remaining notes are on the crystal's structure and ground state.", "The crystal's relaxation moved far from the starting structure."]}, "run_times": {"this_property": ["Our DFT code, r²SCAN single point with density of states (11 atoms, 180 k-points, 1,071-point k-mesh for the density of states): 41 s on 16 vCPUs (AMD EPYC)."]}}